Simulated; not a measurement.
{"series": "Adsorption of the methylaluminium chlorides on bare monoclinic HfO₂(001)", "what_changes": "the number of Cl", "about": "These values are gathered from the members' own records, and the series may have further members that aren't given here. A pair of members is compared in the methods that have both. The methods disagree on it if two put it in opposite orders, each by more than any stated margin, and it's otherwise too close to tell if one is within that margin. Signs are counted likewise. A percentage is null where the mean size is within the margin. Agreement between methods doesn't show that they're right.", "quantities": [{"quantity": "adsorption energy, in eV", "methods_and_checks": ["Plane-wave PAW DFT, with one adsorbate in a periodic slab's cell. A learned potential proposed the poses, r²SCAN+rVV10 relaxed the best, and the other functionals took its lowest structure, which they relaxed again on metals and left as it was elsewhere, so another form may be lower in them. Each value is for the lowest structure found in which the adsorbate stays whole, counted from the clean slab and the free adsorbate, and is negative for binding. A member that reacted in every start, or in effect in its lowest structure, is missing. Reactions weren't searched for and no barrier was calculated, so a member with no remark on a lower product may be only metastable too. Members can also differ in their cell, as each one's coverage shows, and unlike surfaces in their slab's thickness and in how fully they're ended."], "members": [{"member": "AlMe3", "note": "0.9 per nm²; C bonded to the surface's Hf at 2.43 Å; counted from a metastable form of the clean slab; counted from the monomer, though its vapour can be largely dimers; the search also met a lower product of a reaction, at -3.77 eV in r²SCAN+rVV10; its class is unchecked against measurements", "r²SCAN+rVV10": -2.42, "rev-vdW-DF2": -1.98, "RPBE-D3": -1.86, "HSE06-D3": -2.51, "ωB97M-V": -2.43}, {"member": "AlMe2Cl", "note": "0.9 per nm²; Cl bonded to the surface's Hf at 2.46 Å, with 1 Hf–O bond of the slab opened; counted from a metastable form of the clean slab; counted from the monomer, though its vapour can be largely dimers; its class is unchecked against measurements", "r²SCAN+rVV10": -3.39, "rev-vdW-DF2": -2.9, "RPBE-D3": -2.68, "HSE06-D3": -3.56, "ωB97M-V": -3.39}, {"member": "AlCl3", "note": "0.9 per nm²; Cl bonded to the surface's Hf at 2.54 Å; counted from a metastable form of the clean slab; counted from the monomer, though its vapour can be largely dimers; the search also met a lower product of a reaction, at -5.08 eV in r²SCAN+rVV10; its class is unchecked against measurements", "r²SCAN+rVV10": -3.65, "rev-vdW-DF2": -3.08, "RPBE-D3": -2.55, "HSE06-D3": -3.84, "ωB97M-V": -3.74}], "agreement": {"margin": 0.05, "all methods": {"on_each_member's_sign": {"agree": 3, "disagree": 0}, "on_each_pair's_order": {"agree": 2, "disagree": 1}}, "rev-vdW-DF2 against r²SCAN+rVV10": {"on_each_member's_sign": {"agree": 3, "disagree": 0}, "on_each_pair's_order": {"agree": 3, "disagree": 0}, "mean_difference": 0.5, "mean_absolute_difference_as_percent_of_the_mean_size": 15.9, "mean_absolute_difference_in_changes_between_members_as_percent_of_their_mean_size": 10.6}, "RPBE-D3 against r²SCAN+rVV10": {"on_each_member's_sign": {"agree": 3, "disagree": 0}, "on_each_pair's_order": {"agree": 2, "disagree": 1}, "mean_difference": 0.79, "mean_absolute_difference_as_percent_of_the_mean_size": 25.1, "mean_absolute_difference_in_changes_between_members_as_percent_of_their_mean_size": 43.9}, "HSE06-D3 against r²SCAN+rVV10": {"on_each_member's_sign": {"agree": 3, "disagree": 0}, "on_each_pair's_order": {"agree": 3, "disagree": 0}, "mean_difference": -0.15, "mean_absolute_difference_as_percent_of_the_mean_size": 4.8, "mean_absolute_difference_in_changes_between_members_as_percent_of_their_mean_size": 8.1}, "ωB97M-V against r²SCAN+rVV10": {"on_each_member's_sign": {"agree": 3, "disagree": 0}, "on_each_pair's_order": {"agree": 3, "disagree": 0}, "mean_difference": -0.0333, "mean_absolute_difference_as_percent_of_the_mean_size": 1.1, "mean_absolute_difference_in_changes_between_members_as_percent_of_their_mean_size": 7.3}}}]}